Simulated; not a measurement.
{"series": "Local modes of C_O–C_O(+4) across hosts", "what_changes": "the host", "about": "These values are gathered from the members' own records, and the series may have further members that aren't given here. A pair of members is compared in the methods that have both. The methods disagree on it if two put it in opposite orders, each by more than any stated margin, and it's otherwise too close to tell if one is within that margin. Signs are counted likewise. A percentage is null where the mean size is within the margin. Agreement between methods doesn't show that they're right.", "quantities": [{"quantity": "the harmonic wavenumber of the highest local vibrational mode of the defect's light atoms and their neighbours, in cm⁻¹", "methods_and_checks": ["Plane-wave PAW DFT in VASP, by finite displacements, in cells of 64 to 224 sites. Each method relaxes the defect itself, on one fixed lattice. A mode counts as local only outside the host's phonon bands, so a defect with none may still vibrate faster than one whose mode lies in a gap between them. Another method's value is for the mode that is highest in r²SCAN, though it may not be that method's own highest. It's r²SCAN's value times their ratio, which may be from a smaller cell or fewer k-points. A small v is a vacancy. For modes of heavier atoms, r²SCAN passed a check against 45 measured lines in semiconductors, with none in an oxide. It found no mode for one. Its harmonic values of the rest were 2.0% off on average and 9% at worst, and its changes between defects in one host were 8% off, with the right sign in 269 of the 270 that were over 3%. HSE06 was about 2% off, and PBEsol and RPBE 3 to 4% too low."], "members": [{"member": "Hf₀.₅Zr₀.₅O₂ in hafnia's polar orthorhombic form, with Hf and Zr in alternate (001) planes", "note": "In r²SCAN it lies 91% above the host's phonon bands. The light atom with the largest share is C (58%), which is nearest to C at 1.34 Å and O at 1.36 Å. Its form may be metastable in r²SCAN.", "r²SCAN": 1498.0, "HSE06": 1529.0, "PBEsol": 1470.0, "RPBE": 1473.0}, {"member": "bixbyite In₂O₃", "note": "In r²SCAN it lies 124% above the host's phonon bands. The light atom with the largest share is C (66%), which is nearest to O at 1.34 Å and O at 1.34 Å.", "r²SCAN": 1407.0, "HSE06": 1433.0, "PBEsol": 1391.0, "RPBE": 1387.0}, {"member": "monoclinic ZrO₂", "note": "In r²SCAN it lies 92% above the host's phonon bands. The light atom with the largest share is C (53%), which is nearest to C at 1.34 Å and O at 1.37 Å.", "r²SCAN": 1549.0, "HSE06": 1578.0, "PBEsol": 1520.0, "RPBE": 1523.0}, {"member": "polar orthorhombic HfO₂", "note": "In r²SCAN it lies 91% above the host's phonon bands. The light atom with the largest share is C (56%), which is nearest to C at 1.34 Å and O at 1.37 Å.", "r²SCAN": 1505.0, "HSE06": 1533.0, "PBEsol": 1478.0, "RPBE": 1482.0}], "agreement": {"margin": 10.0, "all methods": {"on_each_member's_sign": {"agree": 4, "disagree": 0}, "on_each_pair's_order": {"agree": 5, "disagree": 0, "too_close_to_tell": 1}}, "HSE06 against r²SCAN": {"on_each_member's_sign": {"agree": 4, "disagree": 0}, "on_each_pair's_order": {"agree": 5, "disagree": 0, "too_close_to_tell": 1}, "mean_difference": 28.5, "mean_absolute_difference_as_percent_of_the_mean_size": 1.9, "mean_absolute_difference_in_changes_between_members_as_percent_of_their_mean_size": 3.7}, "PBEsol against r²SCAN": {"on_each_member's_sign": {"agree": 4, "disagree": 0}, "on_each_pair's_order": {"agree": 5, "disagree": 0, "too_close_to_tell": 1}, "mean_difference": -25.0, "mean_absolute_difference_as_percent_of_the_mean_size": 1.7, "mean_absolute_difference_in_changes_between_members_as_percent_of_their_mean_size": 9.2}, "RPBE against r²SCAN": {"on_each_member's_sign": {"agree": 4, "disagree": 0}, "on_each_pair's_order": {"agree": 5, "disagree": 0, "too_close_to_tell": 1}, "mean_difference": -23.5, "mean_absolute_difference_as_percent_of_the_mean_size": 1.6, "mean_absolute_difference_in_changes_between_members_as_percent_of_their_mean_size": 4.6}}}]}